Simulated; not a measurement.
{"material": "P4/mmm Ba₂Nb₅O₉(001) on R-3m KNdTe₂(10-14)", "family": "metals on semiconductors and insulators", "design": {"substrate": "KNdTe2", "film": "Ba2Nb5O9", "fit": 1}, "method": "One abrupt interface between two stoichiometric slabs in vacuum, at 0 K, with the film strained to the substrate. Indices are on the axes of each space group's standard setting. Each crystal was relaxed beforehand in r²SCAN+rVV10 in VASP. The learned potential PET-MAD ranked its faces and endings, and with D3 chose the arrangement, and but for magnetic metals and some other magnets set the film's thinning and inner displacements and each slab's far face, which DFT holds as they are. r²SCAN+rVV10 in our DFT code (PAW, 480 eV, dipole correction) relaxed up to 6 Å on each side of the interface, and the same atoms of each slab alone, for up to three pairs of endings. The values are those of the pair with the highest work of separation less the cost of its two cuts, which is the potential's less what the bare slabs gain in DFT. Band edges are those of the unstrained bulk crystals in HSE06, plus any spin–orbit shift from r²SCAN in VASP, lined up by the atoms' potentials in each slab's middle, and followed to the interface along any field there.", "check_against_measurements": {"summary": "The barriers were compared with published measurements on 249 pairs, whatever face was measured and with a pair's two barriers related by its measured gap, and were 0.45 eV off for electrons and 0.53 for holes (root mean square), with the largest misses on wide gaps. Their differences between two substrates under one metal beat predicting none, though for electrons only narrowly without the gaps of over 5 eV, but those between two metals on one substrate didn't: they were 0.44 eV off against 0.38, though 70% of those measured at 0.2 eV or more had the right sign. The works were compared with those of 62 pairs, mostly from liquid drops on ceramics or glass and then raised by 28% (the median by which the solid metals' calculated surface energies exceed their liquids' measured surface tensions), and were 0.76 J/m² too high on average, most of all on nitrides, SiC and diamond, and their differences were worse than predicting none (1.04 against 0.54 J/m²). The dipole is unchecked. Where two metals' barriers were calculated to differ by 0.65 eV or more, the measured difference was typically a third of that, so a ranking of metals is the calculation's, and may not hold in real contacts. The 25 electron barriers that were calculated at 0.6 eV or less, with 1.5 eV or more for holes, were 0.5 eV too low on average. About a fifth of the library was added after this comparison: most of its magnets, ordered alloys and semimetals, every crystal of over 24 atoms, and those with Pr, Nd or a noble gas. Eleven electron barriers with those metals, seven of them Cr's, were then 0.77 eV off, or 0.43 without Cr on BN, which was 2.2 eV too low. Three more were stopped unfinished.", "properties": {"electron barrier": {"bar": "missed, with an error in a change of substrate of 0.63 eV, against a bar of 0.40 and 1.31 for predicting no change", "least_change_taken_as_resolved": "0.65 eV"}, "hole barrier": {"bar": "missed, with an error in a change of substrate of 0.80 eV, against a bar of 0.40 and 1.71 for predicting no change", "least_change_taken_as_resolved": "0.8 eV"}}, "failed": {"a barrier's change between two metals on one substrate": "an error of 0.44 eV, against a bar of 0.40 and 0.38 for predicting no change", "work of separation": "an error in a change of 1.04 J/m², against a bar of 0.45 and 0.54 for predicting no change"}}, "known_limit": "Against measurements of liquid metals on crystals with a gap, this method's works of separation did worse than predicting no change. They are those of ideal, clean faces, and can be many times the measured ones, above all on diamond, SiC and nitrides.", "warnings": ["The 4f electrons of Nd are held in the core, as for a trivalent atom, by pslibrary's PAW files with an added f projector that was set by agreement with VASP.", "In real KNdTe₂, 4f levels can lie inside this gap, which may then be narrower, and neither code has them.", "Nothing tests how far the two crystals would react in time, or whether this interface could be grown. Other faces, endings or oxygen contents can give very different values."], "substrate": {"formula": "KNdTe2", "space_group": "R-3m", "lattice_lengths_A": [4.596, 4.596, 24.346], "face": "(10-14)", "cells_in_the_ending": 1, "outer_planes_before_relaxing": "KNdTe₂, KNdTe₂ at 3.5 Å", "on_the_relaxed_bare_face": "each element's outermost atom lies at a depth of 0.0 Å for Te, 0.1 Å for K and 0.5 Å for Nd", "hse06_gap_eV": 1.59, "r2scan_rvv10_gap_without_spin_orbit_coupling_eV": 1.52, "spin_orbit_coupling_included": true, "bare_ionisation_energy_eV": 4.67, "bare_electron_affinity_eV": 3.09}, "film": {"formula": "Ba2Nb5O9", "space_group": "P4/mmm", "lattice_lengths_A": [4.168, 4.168, 12.203], "face": "(001)", "cells_in_the_ending": 1, "outer_planes_before_relaxing": "NbO₂, Nb₂O at 2.1 Å", "on_the_relaxed_bare_face": "each element's outermost atom lies at a depth of 0.0 Å for O, 0.1 Å for Nb and 6.0 Å for Ba", "note": "The lattice lengths are the unstrained crystal's, and the bare levels the strained film's.", "bare_work_function_eV": 3.23}, "fit": "5 cells of Ba₂Nb₅O₉(001) on 2 of KNdTe₂(10-14), with [2-10] along [1-210], in 89.1 Å² and 136 atoms; the film is strained by +4.0% and −1.4% in the plane and −0.7% along its normal", "values": {"electron_barrier_eV": 1.08, "hole_barrier_eV": 0.51, "work_of_separation_J_per_m2": 0.79, "shortest_distance_across_A": 2.57, "interface_dipole_eV": -0.93}, "standard_errors": {}, "definitions": {"electron_barrier_eV": "The substrate's conduction edge less the Fermi level.", "hole_barrier_eV": "The Fermi level less the substrate's valence edge.", "work_of_separation_J_per_m2": "The energy to part the interface into two relaxed slabs, with the film still strained.", "shortest_distance_across_A": "The shortest distance between an atom of the substrate and one of the film.", "interface_dipole_eV": "How far joining raises the film's levels against the substrate's, from where a common vacuum level puts them."}, "search": ["the learned potential PET-MAD, with D3's dispersion, relaxed 32 placings of 2 pairs of endings, and has a work of separation of 0.85 J/m² for this one", "KNdTe₂ ends, before relaxing and in one cell of its face, in KNdTe₂, KNdTe₂ at 3.5 Å", "Ba₂Nb₅O₉ ends, before relaxing and in one cell of its face, in NbO₂, Nb₂O at 2.1 Å", "the potential has no spin, and was given La in place of Nd"], "other_endings": ["in the same DFT with Ba₂Nb₅O₉ ending in BaO, NbO₂ at 2.1 Å, which ranks 0.27 J/m² behind: electron barrier 0.07 eV, hole barrier 1.52 eV, dipole −1.31 eV and work of separation 0.51 J/m², with a bare work function of 1.85 eV for Ba₂Nb₅O₉ and O–Nd nearest across (its joined cell's furthest atom, of Nd, moved 0.59 Å; less sure, for charge in r²SCAN's own bands)"], "bonding": "shortest distance across 2.57 Å (O–Nd, the film's atom first); contacts within 1.17 times their covalent radii and 0.7 Å of both atoms' shortest: O–Nd 5.6 per nm² at 2.57–2.69 Å, O–K 1.1 per nm² at 2.85 Å, Nb–Te 4.5 per nm² at 2.94–3.17 Å, Nb–K 1.1 per nm² at 3.30 Å", "structure": {"cell_A": [[9.191, 0.0, 0.0], [0.0, 9.696, 0.0], [0.0, 0.0, 48.0]], "symbols": "Te K Nd Te Te K Nd Te Te K Nd Te Te K Nd Te Te K Nd Te Te K Nd Te Te K Nd Te Te K Nd Te Te K Nd Te Te K Nd Te Te K Nd Te Te K Nd Te Te K Nd Te Te K Nd Te Ba O Nb O O O Ba O O Nb Nb Nb O Nb O O Ba O Nb O O O Ba O O Nb Nb Nb O Nb O O Ba O Nb O O O Ba O O Nb Nb Nb O Nb O O Ba O Nb O O O Ba O O Nb Nb Nb O Nb O O Ba O Nb O O O Ba O O Nb Nb Nb O Nb O O", "substrate_atoms": 56, "positions_from_the_learned_potential_A": [[2.3, 8.79, 7.36], [4.6, 6.15, 7.53], [4.6, 1.19, 7.77], [2.3, 3.46, 7.69], [4.59, 1.32, 10.9], [2.3, 8.4, 10.91], [2.3, 3.59, 10.92], [9.19, 5.81, 11.05], [2.3, 3.62, 14.18], [4.6, 0.98, 14.32], [4.6, 5.83, 14.32], [2.3, 8.04, 14.46], [4.6, 5.8, 17.51], [2.3, 3.16, 17.65], [2.3, 8.01, 17.65], [0.0, 0.52, 17.79], [2.3, 7.98, 20.84], [4.6, 5.34, 20.98], [4.6, 0.49, 20.98], [2.3, 2.7, 21.12], [4.6, 0.5, 24.21], [2.31, 7.55, 24.3], [2.35, 2.77, 24.4], [9.18, 4.97, 24.53], [2.36, 2.65, 27.66], [9.12, 0.04, 27.4], [9.1, 5.01, 27.76], [2.22, 7.01, 27.72], [6.9, 8.79, 7.36], [0.01, 6.15, 7.53], [0.0, 1.19, 7.77], [6.89, 3.46, 7.69], [9.19, 1.32, 10.9], [6.89, 8.4, 10.91], [6.89, 3.59, 10.92], [4.59, 5.81, 11.05], [6.89, 3.62, 14.18], [9.19, 0.98, 14.32], [9.19, 5.83, 14.32], [6.89, 8.04, 14.46], [9.19, 5.8, 17.51], [6.89, 3.16, 17.65], [6.89, 8.01, 17.65], [4.6, 0.52, 17.79], [6.89, 7.98, 20.84], [9.19, 5.34, 20.98], [9.19, 0.49, 20.98], [6.89, 2.7, 21.12], [9.18, 0.53, 24.17], [6.84, 7.56, 24.31], [6.85, 2.81, 24.36], [4.58, 4.96, 24.58], [6.88, 2.82, 27.64], [4.5, 0.09, 27.65], [4.55, 4.95, 28.66], [6.63, 7.26, 27.73], [6.42, 1.08, 40.48], [5.48, 7.85, 40.64], [5.49, 7.86, 38.68], [7.33, 8.83, 38.69], [4.57, 0.1, 38.7], [5.49, 7.86, 36.72], [6.41, 1.08, 36.56], [7.33, 8.84, 34.74], [4.57, 0.11, 34.69], [5.49, 7.87, 34.58], [7.28, 8.79, 32.62], [4.58, 0.1, 32.5], [6.4, 1.07, 32.66], [5.63, 7.84, 30.52], [7.37, 8.87, 30.57], [4.58, 0.1, 30.47], [8.26, 6.9, 40.48], [7.32, 3.97, 40.64], [7.33, 3.99, 38.68], [9.16, 4.95, 38.69], [6.41, 5.92, 38.7], [7.33, 3.98, 36.72], [8.25, 6.9, 36.56], [9.17, 4.96, 34.66], [6.41, 5.92, 34.7], [7.33, 3.99, 34.57], [9.17, 4.96, 32.5], [6.4, 5.94, 32.55], [8.25, 6.88, 32.65], [7.33, 3.8, 30.55], [9.17, 4.97, 30.35], [6.28, 5.77, 30.52], [2.74, 8.84, 40.48], [1.81, 5.91, 40.64], [1.81, 5.92, 38.68], [3.65, 6.89, 38.69], [0.9, 7.86, 38.7], [1.81, 5.92, 36.72], [2.74, 8.84, 36.56], [3.66, 6.89, 34.71], [0.9, 7.86, 34.75], [1.81, 5.92, 34.57], [3.69, 6.93, 32.57], [0.92, 7.82, 32.63], [2.74, 8.84, 32.66], [1.82, 6.13, 30.54], [3.76, 6.85, 30.5], [0.87, 7.95, 30.6], [4.58, 4.96, 40.48], [3.65, 2.04, 40.64], [3.65, 2.05, 38.68], [5.49, 3.02, 38.69], [2.74, 3.98, 38.7], [3.65, 2.04, 36.72], [4.58, 4.96, 36.56], [5.49, 3.02, 34.7], [2.74, 3.99, 34.69], [3.66, 2.05, 34.58], [5.47, 3.0, 32.57], [2.75, 3.96, 32.54], [4.57, 4.95, 32.67], [3.52, 2.07, 30.53], [5.4, 3.05, 30.48], [2.85, 4.13, 30.5], [0.9, 3.02, 40.48], [9.16, 0.1, 40.64], [9.17, 0.11, 38.68], [1.81, 1.08, 38.69], [8.25, 2.04, 38.7], [9.16, 0.1, 36.72], [0.9, 3.02, 36.56], [1.82, 1.08, 34.74], [8.25, 2.05, 34.74], [9.17, 0.11, 34.59], [1.87, 1.13, 32.61], [8.23, 2.08, 32.62], [0.89, 3.03, 32.65], [9.17, 0.12, 30.77], [1.77, 1.05, 30.56], [8.27, 1.97, 30.58]], "relaxed_positions_A": [[2.3, 8.79, 7.36], [4.6, 6.15, 7.53], [4.6, 1.19, 7.77], [2.3, 3.46, 7.69], [4.59, 1.32, 10.9], [2.3, 8.4, 10.91], [2.3, 3.59, 10.92], [9.19, 5.81, 11.05], [2.3, 3.62, 14.18], [4.6, 0.98, 14.32], [4.6, 5.83, 14.32], [2.3, 8.04, 14.46], [4.6, 5.8, 17.51], [2.3, 3.16, 17.65], [2.3, 8.01, 17.65], [0.0, 0.52, 17.79], [2.3, 7.98, 20.84], [4.6, 5.34, 20.98], [4.6, 0.49, 20.98], [2.3, 2.7, 21.12], [4.61, 0.51, 24.18], [2.32, 7.52, 24.28], [2.37, 2.75, 24.33], [9.19, 4.91, 24.53], [2.36, 2.66, 27.63], [9.11, 0.01, 27.35], [9.11, 4.94, 27.7], [2.23, 6.94, 27.7], [6.9, 8.79, 7.36], [0.01, 6.15, 7.53], [0.0, 1.19, 7.77], [6.89, 3.46, 7.69], [9.19, 1.32, 10.9], [6.89, 8.4, 10.91], [6.89, 3.59, 10.92], [4.59, 5.81, 11.05], [6.89, 3.62, 14.18], [9.19, 0.98, 14.32], [9.19, 5.83, 14.32], [6.89, 8.04, 14.46], [9.19, 5.8, 17.51], [6.89, 3.16, 17.65], [6.89, 8.01, 17.65], [4.6, 0.52, 17.79], [6.89, 7.98, 20.84], [9.19, 5.34, 20.98], [9.19, 0.49, 20.98], [6.89, 2.7, 21.12], [9.18, 0.54, 24.14], [6.85, 7.53, 24.28], [6.85, 2.79, 24.3], [4.59, 4.9, 24.53], [6.85, 2.82, 27.64], [4.51, 0.05, 27.58], [4.55, 4.91, 28.72], [6.65, 7.17, 27.72], [6.41, 1.05, 40.41], [5.48, 7.83, 40.57], [5.49, 7.84, 38.61], [7.32, 8.81, 38.62], [4.57, 0.08, 38.63], [5.48, 7.83, 36.65], [6.41, 1.06, 36.5], [7.32, 8.81, 34.67], [4.57, 0.08, 34.63], [5.48, 7.83, 34.52], [7.3, 8.78, 32.55], [4.57, 0.09, 32.47], [6.4, 1.05, 32.58], [5.6, 7.82, 30.48], [7.36, 8.84, 30.52], [4.57, 0.07, 30.43], [8.25, 6.87, 40.41], [7.32, 3.95, 40.57], [7.33, 3.96, 38.61], [9.16, 4.93, 38.62], [6.41, 5.9, 38.63], [7.32, 3.95, 36.65], [8.25, 6.87, 36.5], [9.16, 4.93, 34.59], [6.4, 5.89, 34.64], [7.32, 3.97, 34.51], [9.16, 4.93, 32.45], [6.4, 5.9, 32.5], [8.25, 6.85, 32.56], [7.35, 3.78, 30.48], [9.16, 4.93, 30.33], [6.28, 5.74, 30.48], [2.74, 8.81, 40.41], [1.8, 5.89, 40.57], [1.81, 5.9, 38.61], [3.65, 6.87, 38.62], [0.89, 7.84, 38.63], [1.81, 5.89, 36.65], [2.73, 8.81, 36.5], [3.65, 6.86, 34.65], [0.89, 7.83, 34.68], [1.81, 5.89, 34.51], [3.66, 6.87, 32.52], [0.91, 7.82, 32.57], [2.74, 8.81, 32.58], [1.78, 6.07, 30.48], [3.74, 6.78, 30.47], [0.87, 7.9, 30.53], [4.58, 4.93, 40.41], [3.64, 2.01, 40.57], [3.65, 2.02, 38.61], [5.48, 2.99, 38.62], [2.73, 3.96, 38.63], [3.65, 2.01, 36.65], [4.57, 4.93, 36.5], [5.49, 2.99, 34.64], [2.73, 3.96, 34.63], [3.65, 2.02, 34.51], [5.47, 2.97, 32.51], [2.73, 3.96, 32.49], [4.57, 4.92, 32.59], [3.55, 2.0, 30.49], [5.4, 3.06, 30.46], [2.85, 4.09, 30.46], [0.9, 2.99, 40.41], [9.16, 0.07, 40.57], [9.16, 0.08, 38.61], [1.81, 1.05, 38.62], [8.25, 2.02, 38.63], [9.16, 0.07, 36.65], [0.9, 2.99, 36.5], [1.81, 1.06, 34.66], [8.25, 2.03, 34.67], [9.16, 0.08, 34.52], [1.84, 1.08, 32.55], [8.23, 2.04, 32.56], [0.89, 3.0, 32.55], [9.16, 0.08, 30.65], [1.78, 1.02, 30.51], [8.26, 1.95, 30.52]], "largest_force_eV_per_A": 0.052}, "run_times": ["structure search with the learned potential PET-MAD and D3 (136 atoms): 352 s on 16 vCPUs (AMD EPYC).", "r²SCAN+rVV10 potentials and edges of a bulk crystal in our DFT code (4 atoms): 5 s on 16 vCPUs (AMD EPYC).", "HSE06 band edges of a bulk crystal in our DFT code (4 atoms): 37 s on 16 vCPUs (AMD EPYC).", "r²SCAN+rVV10 relaxation of a slab in our DFT code, 4 runs (80 to 136 atoms): 335 to 3,728 s each on 16 vCPUs (AMD EPYC).", "r²SCAN+rVV10 single point of a slab in our DFT code (136 atoms): 873 s on 60 vCPUs (AMD EPYC).", "r²SCAN+rVV10 relaxation of a slab in our DFT code, 2 runs (56 to 136 atoms): 93 to 467 s each on 16 vCPUs (AMD EPYC, Intel Xeon).", "r²SCAN+rVV10 single point of a slab in our DFT code, 2 runs (56 to 136 atoms): 67 to 407 s each on 16 vCPUs (AMD EPYC).", "r²SCAN+rVV10 single point of a slab in our DFT code, 2 runs (80 atoms): 224 to 250 s each on 16 vCPUs (AMD EPYC)."]}